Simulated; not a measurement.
{"property": "nucleation of a metal on a surface: a small cluster, flat against heaped", "metal": "Sb", "atoms": 4, "substrate": "Cu(111)", "series": ["Sb clusters on Cu(111), by the number of atoms", "Clusters of 4 atoms on Cu(111), by the metal", "Clusters of 4 Sb atoms, by the substrate"], "slab": "The slab was cut from the bulk crystal, and its lowest 32 atoms are held. Its cell has 64 atoms.", "method": "Plane-wave PAW DFT, with a dipole correction, a 3×3 k-mesh and 0.15 eV of Gaussian smearing, from which the energies are extrapolated to none. r²SCAN+rVV10 (cutoff 450 eV) chose the structures. RPBE (420 eV) and PBEsol (420 eV) relaxed those again wherever they give a value, with no wider search. Each of these has its own lattice constant. In the DFT code each final energy had a search for lower electronic states with collinear spins, which doesn't try every magnetic order. There is no spin–orbit, zero-point or thermal term, and no vibrations were calculated. The free atom is in each method's lowest state, which needn't be the real atom's.", "search": "The learned potentials PET-MAD-S v1.6.0 and PET-OMat-S v1.0.0 (with D3) relaxed 200 random, grown and altered starts, and any that split or came within 4.3 Å of its periodic image was dropped. r²SCAN+rVV10 at 450 eV on a 2×2 k-mesh shifted off Γ began to relax 8 of their low structures, and went on with 5, of which 1 had the full settings. A potential also chose some of the relaxations' steps, but every structure here ends on DFT's own forces (at most 0.06 eV/Å, or 0.08 in the other relaxed methods).", "definitions": "A cluster is heaped if an atom sits on top of others, or stands over 1.2 Å above one and clearly further from the slab, so an upright one counts. Any other is called flat, and can be tilted, puckered or even three-dimensional. Either may be a saddle. One under which a bond of the slab has parted counts apart, as reacted. Reactions, alloying and defects weren't searched for. But for their difference, the energies are of the lower of flat and heaped, and a positive binding is a gain.", "known_errors": "This method missed our own marks against measurements. In r²SCAN+rVV10, dimers' binding on metals had a median error of 47% (0.09 eV; always guessing the measured median gives 34%), too strong in 6 of 14, with the right sign in 10 of 11 changes over 0.1 eV. Lone atoms' binding, nearly all on metals, had a median error of 26% (0.53 eV; always guessing the measured median gives 15%), too strong in 21 of 26, with the right sign in 48 of 62 changes over 0.1 eV. Whether the flat cluster of six is the lower gave the observed wetting in 50 of 59 pairs, and wrongly said 'wets' in 9 and 'does not wet' in 0, while guessing that metals alone are wetted gets 50. No nitride, silica or passivated face was among these. A search of twice the effort from another seed, on 25 random pairs of this sort, ended over 0.1 eV lower for 8 of 129 structures and as much higher for 1 (by at most 1.2 eV, or 11% of that one's binding against free atoms). It found 6 forms that the first hadn't, and missed 3. With a denser mesh (and a metal one layer thicker) or a wider sheet, the binding per atom of 12 clusters of four against free atoms moved by at most 0.09 eV (2%). Heaped less flat moved by at most 0.11 eV (10% of its mean size), but for one case whose new search missed the lowest heap, by 2.0 eV.", "energies_eV": {"binding per atom, against lone adatoms": {"r²SCAN+rVV10": 0.28, "RPBE": 0.26, "PBEsol": 0.33}, "binding of the last atom, against a lone adatom": {"r²SCAN+rVV10": 0.38, "RPBE": 0.28, "PBEsol": 0.41}, "binding per atom, against free atoms": {"r²SCAN+rVV10": 3.59, "RPBE": 2.85, "PBEsol": 3.83}, "binding against two clusters, of 2 and 2 atoms": {"r²SCAN+rVV10": 0.53, "RPBE": 0.49, "PBEsol": 0.6}}, "agreement_on_the_sign": {"binding per atom, against lone adatoms": "all 3 methods agree"}, "forms_not_found": {"heaped": "Of the heaped structures that r²SCAN+rVV10 followed, 3 became flat."}, "structures_in_r²SCAN+rVV10": {"surface_cell_ang": [[10.07, 0.0], [5.04, 8.72]], "flat": {"shape": "planar", "raised_atoms": 0, "distances_between_neighbours_ang": [2.94, 2.95, 3.03, 3.03], "each_atom's_nearest_in_the_slab_ang": ["Cu 2.57, Cu 2.69, Cu 2.71", "Cu 2.57, Cu 2.69, Cu 2.71", "Cu 2.57, Cu 2.68, Cu 2.71", "Cu 2.57, Cu 2.68, Cu 2.71"], "heights_over_the_clean_slab's_highest_atom_but_H_ang": [2.23, 2.23, 2.23, 2.23], "largest_move_of_a_slab_atom_but_H_ang": 0.06, "bader_charge_e": 0.25, "atoms'_Hirshfeld_moments_muB": [0.0, 0.0, 0.0, 0.0], "moment_of_the_cell_muB": 0.0, "work_function_eV": 4.48, "binding_within_the_cluster_lifted_off_and_frozen_eV": 6.65, "binding_of_that_frozen_cluster_to_the_slab_eV": 7.7, "distance_to_its_periodic_image_ang": 6.1, "atoms_from_its_middle_ang": ["Sb -2.05 0.52 0.00", "Sb -0.57 -2.03 0.00", "Sb 0.57 2.04 0.00", "Sb 2.05 -0.52 0.00"], "nearest_slab_atoms_ang": ["Cu -3.19 1.10 -2.23", "Cu -0.64 -3.32 -2.22", "Cu 0.64 3.32 -2.23", "Cu 3.20 -1.10 -2.23", "Cu -0.64 1.12 -2.21", "Cu 0.65 -1.12 -2.21", "Cu -1.90 -1.10 -2.17", "Cu 1.91 1.10 -2.17"]}}, "lone_adatom": {"binding_against_the_free_atom_eV": {"r²SCAN+rVV10": 3.3, "RPBE": 2.6, "PBEsol": 3.5}, "in_r²SCAN+rVV10": {"each_atom's_nearest_in_the_slab_ang": ["Cu 2.51, Cu 2.51, Cu 2.52"], "heights_over_the_clean_slab's_highest_atom_but_H_ang": [2.0], "largest_move_of_a_slab_atom_but_H_ang": 0.08, "bader_charge_e": 0.07, "atoms'_Hirshfeld_moments_muB": [0.0], "moment_of_the_cell_muB": 0.0, "work_function_eV": 4.87}}, "free_atom's_unpaired_electrons": {"r²SCAN+rVV10": 3.0, "RPBE": 3.0, "PBEsol": 3.0}, "clean_slab_in_r²SCAN+rVV10": {"work_function_eV": 4.93}, "other_runs": "Those of the lone adatom, the clean slab and the other references are in this pair's record of two atoms, and each smaller cluster's in its own.", "run_times": ["search for a cluster's structures on the learned potential PET-MAD-S v1.6.0 (68 atoms): 555 s on 8 vCPUs (AMD EPYC).", "search for a cluster's structures on the learned potential PET-OMat-S v1.0.0 (68 atoms): 274 s on 8 vCPUs (AMD EPYC).", "r²SCAN+rVV10 points of a first look at a cluster (first steps chosen on PET-MAD-S v1.6.0, corrected to them), in the DFT code, 4 runs (68 atoms): 97 to 169 s each on 8 vCPUs (AMD EPYC 9755, Intel Xeon).", "r²SCAN+rVV10 points of a first look at a cluster (first steps chosen on PET-OMat-S v1.0.0, corrected to them), in the DFT code, 4 runs (68 atoms): 88 to 194 s each on 8 vCPUs (Intel Xeon).", "r²SCAN+rVV10 points that relax a cluster (first steps chosen on PET-OMat-S v1.0.0, corrected to them), in the DFT code, 2 runs (68 atoms): 592 to 678 s each on 8 vCPUs (AMD EPYC 9755, Intel Xeon).", "r²SCAN+rVV10 points that relax a cluster, with the search for lower states (first steps chosen on PET-OMat-S v1.0.0, corrected to them), in the DFT code (68 atoms): 648 s on 16 vCPUs (Intel Xeon 6975P-C).", "r²SCAN+rVV10 points that relax a cluster (first steps chosen on PET-MAD-S v1.6.0, corrected to them), in the DFT code (68 atoms): 912 s on 8 vCPUs (AMD EPYC 9755).", "RPBE points that relax a cluster, with the search for lower states (first steps chosen on PET-OMat-S v1.0.0, corrected to them), in the DFT code (68 atoms): 554 s on 16 vCPUs (Intel Xeon).", "PBEsol points that relax a cluster, with the search for lower states (first steps chosen on PET-OMat-S v1.0.0, corrected to them), in the DFT code (68 atoms): 157 s on 16 vCPUs (AMD EPYC).", "r²SCAN+rVV10 single points of a cluster lifted off its slab, with the search for lower states, in the DFT code (4 atoms): 182 s on 8 vCPUs (Intel Xeon)."]}